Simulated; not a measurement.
{"reaction": "WCl6 + AlH3 → WHCl5 + AlH2Cl", "what": "Exchange of ligands in the gas: Cl on W changes places with H on the Al of AlH3.", "about": "One reaction of two uncharged molecules in the gas. The first is a precursor for atomic layer or chemical vapour deposition, a fragment of one or the product of its earlier exchanges, and the other a co-reactant, etchant, by-product or radical that it may meet. Such reactions run where doses overlap, and are only analogues of those on a surface. The reaction was listed by rule, so the same pair may react faster in another way, and its molecules may never have been made. Each is taken as a monomer, though some, such as BH3 and many of Al's, dimerise. Formulas show which atoms are joined, and no multiple bonds.", "method": {"program": "PySCF 2.15.1, in Gaussian basis sets with density fitting. Elements beyond Kr have scalar-relativistic core potentials, and lighter ones no relativity.", "search": "The learned potential OrbMol-v2 searched each molecule's shapes, conformers and spins. It sought the path from random guesses with the bonds half made, and by drawing the free molecules together, and followed each saddle down on both sides. Isomers of one complex are taken to interconvert freely.", "structures": "The lowest few forms of each molecule and the lowest path's saddles were relaxed in ωB97X-D3(BJ), in def2-TZVP with def2-SVP on C and H. So were that path's intermediates, and the reactants' complex and the deepest one where the potential binds them by over 34 kJ/mol, in one whole spin. That functional also gave the harmonic vibrations (by finite differences), the dipoles, the Mayer bond orders and the Hirshfeld charges, whose free atoms are spherical, spin-restricted Hartree–Fock ones.", "energies": "Single points on those structures in def2-TZVPD, with no counterpoise correction. ωB97M-V is the main method, and each molecule has the spin that is lowest in it. Open shells are unrestricted, and so is a singlet saddle, pair's complex or molecule with a partly filled d shell, where ωB97X-D3(BJ) finds that lower. Those states were tested for stability only in that functional, from which the others start. The d⁰ molecules of Cr, Ru and Os were tested too, unless a doubt says otherwise, but are taken as open shells only where all four functionals prefer that by 8 kJ/mol or more, since exact exchange favours it. Other singlet molecules are restricted and untested. r²SCAN has no exact exchange, and usually puts barriers too low. Spin–orbit coupling is left out, but for the levels of free O, OH and halogen atoms, which are from separate first-order PBE0 runs in our DFT code.", "CCSD(T)": "On restricted Hartree–Fock orbitals with a frozen core, in def2-TZVPP, plus MP2's change on going to def2-QZVPP. It isn't extrapolated to a complete basis. Transition metals' outer s and p shells, and the d shells of Ga to Br and In to I, are correlated in these valence bases with no counterpoise correction, which overbinds their saddles and complexes (by up to 26 kJ/mol, or 39%, in a few tests in MP2).", "thermal_terms": "Ideal gases at 1 bar, of rigid rotors with unscaled harmonic vibrations, each in one conformer. The entropy of modes under about 100 cm⁻¹ is damped by Grimme's formula. All the methods share these terms.", "rates": "Transition-state theory from the free reactants over each saddle, with Eckart's tunnelling. That is in series with their meeting, as hard spheres 5 Å across, and with the products' parting, by detailed balance with such a meeting (or for a single product, with its falling apart at kT/h). They're forward rates, in the limit of high pressure, with any complex in a steady state. An error of 10 kJ/mol changes one eightfold at 300 °C. The shared entropies' error can be tenfold too, and isn't in the spread."}, "known_errors": ["Against measurements on small molecules, ωB97M-V missed three of our five marks. Its reaction enthalpies are off by 7 kJ/mol on average (8%) in 27 cases with no transition metal, which passed, and by 20 (24%) in 14 with one, which missed. Its 16 rates of abstraction are off threefold on average, which passed. Its 12 other rates are off twentyfold, and their changes between like cases by 106%, which missed. The worst are its only two of transition metals: Ti(NMe2)4 with NH3 is ten million times too slow, for no known reason, and Fe(CO)4 with H2, which changes spin, 20,000 times too fast. Its 20 activation energies are off by 7 kJ/mol (42%), which missed. In that order CCSD(T), which lacks that Ti case, is off by 6%, 16%, elevenfold, eightfold and 21%. Four more cases have no calculated rate. Nearly all the rates are of silanes and germanes, and none is of Mo, W, Ru, Rh or Ir, nor of an exchange between centres, a silylation, an addition to an oxo or a transfer of O.", "In 47 random cases with a rate, most of them small, a separate search from other random starts gave one over ten times higher in 1 (2%), by 300,000 times, and over ten times lower in 2.", "DFT refines only the potential's lowest saddle for a stage, unless that fails. "], "molecules": {"WCl6": {"spin": "singlet", "reacting_bonds": ["W–Cl 2.27 Å, order 1.17"], "charges_e": ["W +0.57"], "dipole_D": 0.01, "symmetry_number": 24}, "AlH3": {"spin": "singlet", "reacting_bonds": ["Al–H 1.59 Å, order 0.95"], "charges_e": ["Al +0.49"], "dipole_D": 0.0, "symmetry_number": 6}, "WHCl5": {"spin": "singlet", "reacting_bonds": ["W–H 1.65 Å, order 0.87"], "charges_e": ["W +0.53"], "dipole_D": 0.9, "symmetry_number": 1}, "AlH2Cl": {"spin": "singlet", "reacting_bonds": ["Al–Cl 2.10 Å, order 1.18"], "charges_e": ["Al +0.52"], "dipole_D": 1.3, "symmetry_number": 2}}, "reaction_enthalpy_at_298_K_kJ_mol": {"ωB97M-V": -96.0, "PW6B95-D3(BJ)": -76.3, "PBE0-D3(BJ)": -78.8, "r²SCAN-D4": -64.1, "CCSD(T)": -87.4, "range": "31.9 kJ/mol, 40% of their mean size", "signs": "agree"}, "of_which_zero_point_kJ_mol": 9.4, "reaction_entropy_at_298_K_J_mol_K": 46.5, "ωB97M-V_reaction_free_energy_at_1_bar_kJ_mol": {"100 °C": -113.5, "200 °C": -118.3, "300 °C": -123.0, "400 °C": -127.7}, "paths": [{"whole_spin": "singlet", "tries": 192, "path": "The lowest found. A lower one may exist.", "stages": [{"saddle_between": "the reactants' complex and an intermediate with both the old and the new bonds, by descents in DFT", "imaginary_mode_cm-1": "170i", "enthalpy_over_the_free_reactants_at_298_K_kJ_mol": {"ωB97M-V": 9.9, "PW6B95-D3(BJ)": 5.5, "PBE0-D3(BJ)": 8.2, "r²SCAN-D4": 13.9, "CCSD(T)": 12.6, "range": "8.4 kJ/mol, 84% of their mean size", "signs": "agree"}, "of_which_zero_point_kJ_mol": 7.8, "entropy_at_298_K_J_mol_K": -127.4, "parting": ["W–Cl 2.44 Å, order 0.72", "Al–H 1.59 Å, order 0.83"], "forming": ["W–H 3.08 Å, order 0.13", "Al–Cl 2.40 Å, order 0.42"], "charge_on_the_first_reactants_atoms_e": 0.28, "structure_Å": "W 0.00 0.00 0.00; Cl 1.03 0.54 -1.91; Cl -1.54 1.74 -0.75; Cl 0.68 1.81 1.22; Cl -0.08 -2.14 -0.75; Cl -1.73 -0.51 1.32; Cl 1.76 -0.86 1.18; Al -2.50 0.62 -2.65; H -4.01 1.12 -2.51; H -2.14 -0.81 -2.05; H -1.57 1.15 -3.83"}], "lowest_complexes_found": [{"what": "the reactants' complex", "enthalpy_over_the_free_reactants_at_298_K_kJ_mol": {"ωB97M-V": -29.6, "PW6B95-D3(BJ)": -37.4, "PBE0-D3(BJ)": -35.9, "r²SCAN-D4": -37.0, "range": "7.8 kJ/mol, 22% of their mean size", "signs": "agree"}, "entropy_at_298_K_J_mol_K": -111.5, "parting": ["W–Cl 2.40 Å, order 0.80", "Al–H 1.60 Å, order 0.94"], "forming": ["W–H 3.87 Å, order 0.00", "Al–Cl 2.48 Å, order 0.36"], "charge_on_the_first_reactants_atoms_e": 0.29}]}], "rates": {"°C": [100, 200, 300, 400], "log10_rate_constant_cm3_per_molecule_and_s": {"ωB97M-V": [-14.5, -14.0, -13.7, -13.4], "PW6B95-D3(BJ)": [-13.9, -13.5, -13.3, -13.1], "PBE0-D3(BJ)": [-14.2, -13.8, -13.5, -13.3], "r²SCAN-D4": [-15.0, -14.5, -14.0, -13.7], "CCSD(T)": [-14.9, -14.3, -13.9, -13.6], "range": [1.1, 1.0, 0.7, 0.6]}, "ωB97M-V_log10_chance_per_collision": [-5.1, -4.7, -4.4, -4.2], "ωB97M-V_limited_at_300_°C_by": "a saddle", "ωB97M-V_tunnelling_factor_at_the_highest_saddle": [1.0, 1.0, 1.0, 1.0]}, "doubts": ["Some of these results are doubtful; see the notes after them."], "notes_on_the_results": {"doubts": ["In DFT the singlet path stops at an intermediate, and the rest of the way wasn't followed, so a higher saddle may have been missed."]}, "run_times": ["search over shapes, conformers and spins, with the learned potential OrbMol-v2, 4 runs (4 to 7 atoms): 13 to 24 s each on 4 vCPUs (AMD EPYC, Intel Xeon).", "ωB97X-D3(BJ) relaxations and vibrations, and single points in four functionals, in PySCF, 2 runs (7 atoms): 543 to 561 s each on 8 vCPUs (AMD EPYC).", "ωB97X-D3(BJ) relaxations and vibrations, and single points in four functionals, in PySCF, 2 runs (4 atoms): 15 to 25 s each on 4 vCPUs (AMD EPYC).", "search for a reaction's path, with the learned potential OrbMol-v2, 2 runs (11 atoms): 250 to 488 s each on 16 vCPUs (AMD EPYC).", "ωB97X-D3(BJ) saddle search and vibrations, and single points in four functionals, in PySCF (11 atoms): 2,182 s on 16 vCPUs (Intel Xeon).", "ωB97X-D3(BJ) relaxation of a complex, in PySCF (11 atoms): 1,114 s on 16 vCPUs (AMD EPYC).", "ωB97X-D3(BJ) relaxation of a complex, its vibrations, and single points in four functionals, in PySCF (11 atoms): 1,045 s on 16 vCPUs (Intel Xeon).", "CCSD(T) in a triple-zeta basis, and MP2 in that and a quadruple-zeta one, in PySCF (11 atoms): 3,107 s on 32 vCPUs (AMD EPYC).", "CCSD(T) in a triple-zeta basis, and MP2 in that and a quadruple-zeta one, in PySCF, 2 runs (7 atoms): 1,155 to 1,409 s each on 16 vCPUs (AMD EPYC).", "CCSD(T) in a triple-zeta basis, and MP2 in that and a quadruple-zeta one, in PySCF, 2 runs (4 atoms): 7 to 17 s each on 4 vCPUs (AMD EPYC)."]}